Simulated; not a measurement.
{"title": "On bare rutile SnO₂(110), one Sn atom takes 2 hfac", "sort": "removal by an acid", "series": [{"series": "On oxides, a metal atom takes 2 hfac", "what_changes": "the surface", "here": "bare rutile SnO₂(110)"}, {"series": "On the (110) face of a rutile dioxide, a metal atom takes 2 hfac", "what_changes": "the compound", "here": "SnO₂"}, {"series": "On bare rutile SnO₂(110), one Sn atom takes 2 of an anionic ligand", "what_changes": "the ligand", "here": "hfac"}, {"series": "On bare rutile SnO₂(110), one Sn atom takes one hfac after another", "what_changes": "their number", "here": 2}], "method": "The structures were to be converged with r²SCAN+rVV10 on a slab, in the DFT code, after any search for them with a learned potential.", "no_result": "In 144 relaxations, from the site as it was prepared, the potential found no minimum for the Sn atom with 2 hfac on it, or for a state on the way to it. Most often a ligand was no longer bonded to the reacting atom.", "run_times": ["r²SCAN+rVV10 relaxation, with the learned potential PET-MAD choosing the steps, 4 runs (144 to 159 atoms): 77 to 697 s each on 16 vCPUs (AMD EPYC, Intel Xeon).", "r²SCAN+rVV10 single point, with a search for lower electronic states, 4 runs (144 to 159 atoms): 75 to 210 s each on 16 vCPUs (AMD EPYC, Intel Xeon).", "search for low forms with the learned potential PET-MAD and D3(BJ), 5 runs (144 to 159 atoms): 1,100 to 3,445 s each on 16 vCPUs (AMD EPYC, Intel Xeon).", "search for low forms with the learned potential PET-MAD and D3(BJ) (144 atoms): 1,638 s on 32 vCPUs (Intel Xeon).", "rev-vdW-DF2 single point, with a search for lower electronic states, 2 runs (144 to 159 atoms): 55 to 76 s each on 16 vCPUs (AMD EPYC).", "RPBE single point, with a search for lower electronic states, 2 runs (144 to 159 atoms): 53 to 56 s each on 16 vCPUs (AMD EPYC).", "HSE06-D3(BJ) single point, with a search for lower electronic states (144 atoms): 14 s on one H200.", "ωB97M-V single point, with a search for lower electronic states (144 atoms): 31 s on one H200.", "HSE06-D3(BJ) single point, with a search for lower electronic states (159 atoms): 875 s on 16 vCPUs (Intel Xeon).", "ωB97M-V single point, with a search for lower electronic states (159 atoms): 4,075 s on 16 vCPUs (Intel Xeon).", "search for a molecule's low forms with the learned potential OrbMol-v2 (15 atoms): 82 s on 8 vCPUs (AMD EPYC).", "r²SCAN+rVV10 relaxation of a molecule in the DFT code, with the learned potential OrbMol-v2 choosing the steps (15 atoms): 27 s on 16 vCPUs (AMD EPYC).", "r²SCAN+rVV10 single point of a molecule in the DFT code, with a search for lower electronic states (15 atoms): 29 s on 16 vCPUs (AMD EPYC).", "rev-vdW-DF2 single point of a molecule in the DFT code, with a search for lower electronic states (15 atoms): 20 s on 16 vCPUs (AMD EPYC).", "RPBE single point of a molecule in the DFT code, with a search for lower electronic states (15 atoms): 13 s on 16 vCPUs (AMD EPYC).", "HSE06-D3(BJ) single point of a molecule in the DFT code, with a search for lower electronic states (15 atoms): 19 s on one H200.", "ωB97M-V single point of a molecule in the DFT code, with a search for lower electronic states (15 atoms): 22 s on one H200."]}